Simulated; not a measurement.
{"property": "nucleation of a metal on a surface: a small cluster, flat against heaped", "metal": "Mo", "atoms": 4, "substrate": "Rh(111)", "series": ["Mo clusters on Rh(111), by the number of atoms", "Clusters of 4 atoms on Rh(111), by the metal", "Clusters of 4 Mo atoms, by the substrate"], "slab": "The slab was cut from the bulk crystal, and its lowest 32 atoms are held. Its cell has 64 atoms.", "method": "Plane-wave PAW DFT, with a dipole correction, a 3×3 k-mesh and 0.15 eV of Gaussian smearing, from which the energies are extrapolated to none. PBEsol (cutoff 420 eV) chose the structures. r²SCAN+rVV10 (450 eV) and RPBE (420 eV) relaxed those again wherever they give a value, with no wider search. Each of these has its own lattice constant. In the DFT code each final energy had a search for lower electronic states with collinear spins, which doesn't try every magnetic order. There is no spin–orbit, zero-point or thermal term, and no vibrations were calculated. The free atom is in each method's lowest state, which needn't be the real atom's.", "search": "The learned potentials PET-MAD-S v1.6.0 and PET-OMat-S v1.0.0 (with D3) relaxed 216 random, grown and altered starts, and any that split or came within 4.3 Å of its periodic image was dropped. PBEsol at 420 eV on a 2×2 k-mesh shifted off Γ began to relax 12 of their low structures, and went on with 3, of which 3 had the full settings. A potential also chose some of the relaxations' steps, but every structure here ends on DFT's own forces (at most 0.06 eV/Å, or 0.08 in the other relaxed methods).", "definitions": "A cluster is heaped if an atom sits on top of others, or stands over 1.2 Å above one and clearly further from the slab, so an upright one counts. Any other is called flat, and can be tilted, puckered or even three-dimensional. Either may be a saddle. One under which a bond of the slab has parted counts apart, as reacted. Reactions, alloying and defects weren't searched for. But for their difference, the energies are of the lower of flat and heaped, and a positive binding is a gain.", "known_errors": "This method missed our own marks against measurements. In r²SCAN+rVV10, dimers' binding on metals had a median error of 47% (0.09 eV; always guessing the measured median gives 34%), too strong in 6 of 14, with the right sign in 10 of 11 changes over 0.1 eV. Lone atoms' binding, nearly all on metals, had a median error of 26% (0.53 eV; always guessing the measured median gives 15%), too strong in 21 of 26, with the right sign in 48 of 62 changes over 0.1 eV. Whether the flat cluster of six is the lower gave the observed wetting in 50 of 59 pairs, and wrongly said 'wets' in 9 and 'does not wet' in 0, while guessing that metals alone are wetted gets 50. No nitride, silica or passivated face was among these. A search of twice the effort from another seed, on 25 random pairs of this sort, ended over 0.1 eV lower for 8 of 129 structures and as much higher for 1 (by at most 1.2 eV, or 11% of that one's binding against free atoms). It found 6 forms that the first hadn't, and missed 3. With a denser mesh (and a metal one layer thicker) or a wider sheet, the binding per atom of 12 clusters of four against free atoms moved by at most 0.09 eV (2%). Heaped less flat moved by at most 0.11 eV (10% of its mean size), but for one case whose new search missed the lowest heap, by 2.0 eV.", "doubts": ["Some of these results are doubtful; see the notes after them."], "energies_eV": {"heaped less flat, for the whole cluster (positive if flat is lower)": {"PBEsol": 1.58, "r²SCAN+rVV10": 1.53, "RPBE": 1.21}, "binding per atom, against lone adatoms": {"PBEsol": 0.41, "r²SCAN+rVV10": 0.38, "RPBE": 0.34}, "binding of the last atom, against a lone adatom": {"PBEsol": 0.57, "r²SCAN+rVV10": 0.52, "RPBE": 0.43}, "energy per atom over the bulk metal": {"PBEsol": 1.04, "r²SCAN+rVV10": 1.08, "RPBE": 0.98}, "binding per atom, against free atoms": {"PBEsol": 6.08, "r²SCAN+rVV10": 4.91, "RPBE": 4.67}, "binding against two clusters, of 2 and 2 atoms": {"PBEsol": 1.6, "r²SCAN+rVV10": 1.5, "RPBE": 1.34}}, "agreement_on_the_sign": {"heaped less flat, for the whole cluster (positive if flat is lower)": "all 3 methods agree", "binding per atom, against lone adatoms": "all 3 methods agree"}, "reacted_over_the_lowest_intact_in_PBEsol_eV": -0.9, "structures_in_PBEsol": {"surface_cell_ang": [[10.69, 0.0], [5.35, 9.26]], "flat": {"shape": "planar", "raised_atoms": 0, "distances_between_neighbours_ang": [2.45, 2.45, 2.46, 2.46, 2.72], "each_atom's_nearest_in_the_slab_ang": ["Rh 2.52, Rh 2.58, Rh 2.60", "Rh 2.52, Rh 2.58, Rh 2.60", "Rh 2.48, Rh 2.48, Rh 2.77", "Rh 2.51, Rh 2.52, Rh 2.52"], "heights_over_the_clean_slab's_highest_atom_but_H_ang": [2.05, 2.05, 2.08, 2.02], "largest_move_of_a_slab_atom_but_H_ang": 0.11, "bader_charge_e": 1.54, "atoms'_Hirshfeld_moments_muB": [0.0, 0.0, 0.0, 0.0], "moment_of_the_cell_muB": 0.0, "work_function_eV": 3.91, "binding_within_the_cluster_lifted_off_and_frozen_eV": 10.5, "binding_of_that_frozen_cluster_to_the_slab_eV": 13.8, "distance_to_its_periodic_image_ang": 7.4, "atoms_from_its_middle_ang": ["Mo -0.68 1.18 0.00", "Mo 0.68 -1.18 0.00", "Mo 1.76 1.02 0.03", "Mo -1.77 -1.02 -0.03"], "nearest_slab_atoms_ang": ["Rh 2.16 -0.37 -1.99", "Rh 0.76 2.05 -1.99", "Rh -0.54 -0.31 -2.10", "Rh 0.79 -2.72 -1.99", "Rh -1.96 2.04 -1.99", "Rh -1.88 -2.67 -1.94", "Rh -3.25 -0.30 -1.94", "Rh 3.44 1.99 -1.96"]}, "heaped": {"shape": "three-dimensional", "raised_atoms": 1, "distances_between_neighbours_ang": [2.39, 2.39, 2.39, 2.82, 2.83, 2.83], "each_atom's_nearest_in_the_slab_ang": ["Rh 2.44, Rh 2.44, Rh 2.46", "Rh 2.44, Rh 2.44, Rh 2.46", "Rh 2.44, Rh 2.44, Rh 2.46", "Rh 3.92"], "heights_over_the_clean_slab's_highest_atom_but_H_ang": [1.93, 1.93, 1.93, 3.68], "largest_move_of_a_slab_atom_but_H_ang": 0.13, "bader_charge_e": 1.57, "atoms'_Hirshfeld_moments_muB": [0.0, 0.0, 0.0, 0.0], "moment_of_the_cell_muB": 0.0, "work_function_eV": 3.98, "binding_within_the_cluster_lifted_off_and_frozen_eV": 9.7, "binding_of_that_frozen_cluster_to_the_slab_eV": 13.02, "distance_to_its_periodic_image_ang": 7.9, "atoms_from_its_middle_ang": ["Mo -1.41 0.82 -0.44", "Mo 1.41 0.82 -0.44", "Mo 0.00 -1.63 -0.44", "Mo 0.00 0.00 1.31"], "nearest_slab_atoms_ang": ["Rh -1.40 -0.81 -2.26", "Rh 0.00 1.62 -2.26", "Rh 1.40 -0.81 -2.26", "Rh 2.77 1.60 -2.33", "Rh -2.77 1.60 -2.33", "Rh 0.00 -3.19 -2.33"]}, "reacted": {"shape": "three-dimensional", "distances_between_neighbours_ang": [2.46, 2.49, 2.51, 2.53, 2.79], "each_atom's_nearest_in_the_slab_ang": ["Rh 2.40, Rh 2.46, Rh 2.50, Rh 2.53", "Rh 2.48, Rh 2.51, Rh 2.53", "Rh 2.61, Rh 2.61, Rh 2.64, Rh 2.68, Rh 2.68, Rh 2.68", "Rh 2.51, Rh 2.73"], "heights_over_the_clean_slab's_highest_atom_but_H_ang": [1.99, 1.99, 0.05, 2.09], "slab_bonds_parted": {"Rh–Rh": 11}, "largest_move_of_a_slab_atom_but_H_ang": 2.68, "bader_charge_e": 2.06, "atoms'_Hirshfeld_moments_muB": [0.0, 0.0, 0.0, 0.0], "moment_of_the_cell_muB": 0.0, "work_function_eV": 4.14, "distance_to_its_periodic_image_ang": 7.9, "atoms_from_its_middle_ang": ["Mo 1.76 0.92 0.46", "Mo -1.03 0.92 0.46", "Mo -1.04 -0.71 -1.48", "Mo 0.32 -1.13 0.56"], "nearest_slab_atoms_ang": ["Rh 0.47 2.93 0.67", "Rh 3.09 1.68 -1.46", "Rh -2.40 1.70 -1.46", "Rh 1.75 -0.69 -1.45", "Rh 0.34 1.66 -1.51", "Rh -3.65 -0.66 -1.49", "Rh -2.31 -2.99 -1.50", "Rh -2.32 -1.44 -3.66", "Rh 0.34 -1.43 -3.65", "Rh -0.98 0.86 -3.65", "Rh 0.37 -2.99 -1.44"]}}, "lone_adatom": {"binding_against_the_free_atom_eV": {"PBEsol": 5.67, "r²SCAN+rVV10": 4.52, "RPBE": 4.33}, "in_PBEsol": {"each_atom's_nearest_in_the_slab_ang": ["Rh 2.28, Rh 2.28, Rh 2.28"], "heights_over_the_clean_slab's_highest_atom_but_H_ang": [1.64], "largest_move_of_a_slab_atom_but_H_ang": 0.16, "bader_charge_e": 0.71, "atoms'_Hirshfeld_moments_muB": [0.0], "moment_of_the_cell_muB": 0.0, "work_function_eV": 4.5}}, "free_atom's_unpaired_electrons": {"PBEsol": 6.0, "r²SCAN+rVV10": 6.0, "RPBE": 6.0}, "bulk_metal_cohesive_energy_eV": {"PBEsol": 7.12, "r²SCAN+rVV10": 5.99, "RPBE": 5.65}, "clean_slab_in_PBEsol": {"work_function_eV": 5.29}, "other_runs": "Those of the lone adatom, the clean slab and the other references are in this pair's record of two atoms, and each smaller cluster's in its own.", "notes_on_the_results": {"doubts": ["With 4 Mo a reacted structure lies lower in PBEsol, so the intact ones that the energies use are only metastable.", "The clean slab is magnetic in r²SCAN+rVV10, which may be an artefact, and the energies there include whatever of that magnetism the metal quenches."]}, "run_times": ["search for a cluster's structures on the learned potential PET-MAD-S v1.6.0 (68 atoms): 285 s on 8 vCPUs (AMD EPYC).", "search for a cluster's structures on the learned potential PET-OMat-S v1.0.0 (68 atoms): 216 s on 8 vCPUs (AMD EPYC).", "PBEsol points of a first look at a cluster (first steps chosen on PET-MAD-S v1.6.0, corrected to them), in the DFT code, 7 runs (68 atoms): 145 to 290 s each on 8 vCPUs (AMD EPYC, Intel Xeon).", "PBEsol points of a first look at a cluster (first steps chosen on PET-OMat-S v1.0.0, corrected to them), in the DFT code, 5 runs (68 atoms): 145 to 281 s each on 8 vCPUs (AMD EPYC, Intel Xeon).", "PBEsol points that relax a cluster (first steps chosen on PET-OMat-S v1.0.0, corrected to them), in the DFT code (68 atoms): 60 s on 8 vCPUs (AMD EPYC).", "PBEsol points that relax a cluster, with the search for lower states (first steps chosen on PET-OMat-S v1.0.0, corrected to them), in the DFT code, 2 runs (68 atoms): 351 to 482 s each on 16 vCPUs (Intel Xeon).", "PBEsol points that relax a cluster, with the search for lower states (first steps chosen on PET-MAD-S v1.6.0, corrected to them), in the DFT code (68 atoms): 257 s on 16 vCPUs (AMD EPYC).", "r²SCAN+rVV10 points that relax a cluster, with the search for lower states (first steps chosen on PET-OMat-S v1.0.0, corrected to them), in the DFT code (68 atoms): 1,948 s on 16 vCPUs (Intel Xeon).", "RPBE points that relax a cluster, with the search for lower states (first steps chosen on PET-OMat-S v1.0.0, corrected to them), in the DFT code (68 atoms): 258 s on 16 vCPUs (AMD EPYC).", "PBEsol single points of a cluster lifted off its slab, with the search for lower states, in the DFT code, 2 runs (4 atoms): 50 to 143 s each on 8 vCPUs (AMD EPYC, Intel Xeon).", "r²SCAN+rVV10 points that relax a cluster, with the search for lower states (first steps chosen on PET-MAD-S v1.6.0, corrected to them), in the DFT code (68 atoms): 548 s on 16 vCPUs (AMD EPYC).", "RPBE points that relax a cluster, with the search for lower states (first steps chosen on PET-MAD-S v1.6.0, corrected to them), in the DFT code (68 atoms): 643 s on 16 vCPUs (Intel Xeon)."]}